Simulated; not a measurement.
{"title": "Ordered monolayers of R–SH (R = butyl) on bare monoclinic HfO₂(001)", "method": "Plane-wave PAW DFT in VASP 6.6.1, at 0 K with no vibrations. rev-vdW-DF2 relaxed the structures, and r²SCAN+rVV10, optB88-vdW and BEEF-vdW are single points on those. The three vdW-DFs use VASP's recommended PAW datasets at 500 eV, and r²SCAN+rVV10 harder ones at 600 eV. The single points have real-space projectors, a dipole correction and on a metal a finer mesh of k-points than the relaxations. Smearing is Gaussian, of 0.15 eV on a metal and otherwise 0.03, and energies are extrapolated to none. At each density, rigid molecules with extended chains were packed from random starts, the learned potential PET-MAD-S with D3 relaxed and varied the best of those, and DFT relaxed the lowest few. The free molecule is the lowest of up to four conformers, with its chain extended. A second search on the potential began from the lowest arrangements of the heads and their protons that it had found with ethyl tails. Where a layer seemed to lie too high it had a further start, which was built from a like layer with another tail or on a like face, or came from a longer search on the potential.", "known_errors": "This kind of calculation missed our marks against measured monolayers, each of which was compared at its measured density, or else at the one with the lowest energy per molecule. For 33 layers the change of work function was off by 0.5 to 0.6 eV (69 to 87%, by the functional), mostly too negative, which is about as poor as guessing one value. Only 8 of those were measured from a clean face, and there rev-vdW-DF2 was off by 0.4 eV (56%). The tilts of 22 were off by 23° (109%), mostly too large. The thicknesses of 13 were off by 18%, and the densities of 18 by 19%, both mostly too small. The energies are unchecked. A second, harder search of 55 random layers found a packing over 0.1 eV lower for 3 of them, by up to 0.3 eV (16%). It moved their changes of work function, which depend strongly on the packing, by about 0.14 eV (12%) on average, and by up to 1.6 eV. Finer k-points moved 16 layers' energies by at most 0.02 eV (0.3% on average). The layer is a perfect crystal with at most three molecules in its cell, on a flat face. So small a cell can space the heads unevenly, which overstates a layer's crowding. A real layer has disordered chains, domains and pinholes, and may rebuild the face, as thiolates do on Cu, Ag and Au by binding adatoms. The search started from the stated form of the head, with acidic protons free to move, so another form may be lower. No barrier to forming the layer, or to its falling apart, was calculated. The energies leave out the entropy that a gas loses on binding, and any solvent, so they don't by themselves say which density forms. ", "face": {"name": "bare monoclinic HfO₂(001)", "made": "The slab was cut from the bulk crystal, with 4 trilayers, of which the lowest is held. Its back is bare and relaxed. It keeps the lattice constants of r²SCAN+rVV10, and was relaxed again in each layer's own cell.", "reference": "In some cells the clean face takes another form, which in rev-vdW-DF2 lowers its energy by 0.26 eV per nm², and changes its work function by +0.32 eV. The energies and changes of work function all count from that form, whose gain per area and vacuum level are from runs in one such cell."}, "molecule": {"formula": "C₄H₁₀S", "smiles": "SCCCC", "R": "butyl"}, "equation": "R–SH → RS* + H*", "notation": "* marks what is on the face, and a negative energy is downhill from the clean face and the gas. The H* is on one of the face's anions. A tilt is from the face's normal, and the thickness runs from the clean face's highest atom to each molecule's highest, both other than H, and is averaged over the cell's molecules. The change of work function is that of the vacuum level over the face, against that under the slab. It leaves out band bending.", "layers": [{"molecules_per_nm²": 3.79, "area_per_molecule_Å²": 26.4, "molecules_in_the_cell": 1, "k_points": "3×3", "energy_of_the_equation_per_molecule_eV": {"rev-vdW-DF2": -1.69, "r²SCAN+rVV10": -1.93, "optB88-vdW": -1.86, "BEEF-vdW": -1.12}, "energy_per_area_in_rev-vdW-DF2_eV_per_nm²": -6.4, "change_of_work_function_eV": {"rev-vdW-DF2": -1.59, "r²SCAN+rVV10": -1.56, "optB88-vdW": -1.58, "BEEF-vdW": -1.52}, "tilt_of_each_tail_degrees": [43], "thickness_Å": 4.7, "gauche_bonds_within_the_cell's_tails": 0, "each_molecule's_bonds_to_the_face_Å": ["S–Hf 2.59, S–Hf 2.99"], "packings_relaxed_with_the_potential": 159, "DFT's_other_packings_above_it_eV_per_molecule": [0.04, 0.05]}, {"molecules_per_nm²": 2.53, "area_per_molecule_Å²": 39.6, "molecules_in_the_cell": 2, "k_points": "2×3", "energy_of_the_equation_per_molecule_eV": {"rev-vdW-DF2": -1.73, "r²SCAN+rVV10": -1.97, "optB88-vdW": -1.9, "BEEF-vdW": -1.28}, "energy_per_area_in_rev-vdW-DF2_eV_per_nm²": -4.4, "change_of_work_function_eV": {"rev-vdW-DF2": -1.35, "r²SCAN+rVV10": -1.34, "optB88-vdW": -1.35, "BEEF-vdW": -1.3}, "tilt_of_each_tail_degrees": [58, 47], "thickness_Å": 4.3, "gauche_bonds_within_the_cell's_tails": 0, "each_molecule's_bonds_to_the_face_Å": ["S–Hf 2.57, S–Hf 2.88", "S–Hf 2.59, S–Hf 2.86"], "packings_relaxed_with_the_potential": 344, "DFT's_other_packings_above_it_eV_per_molecule": [0.01, 0.01, 0.03, 0.07]}], "between_the_densities": {"molecules_per_nm²_with_the_lowest_energy_per_molecule": {"rev-vdW-DF2": 2.53, "r²SCAN+rVV10": 2.53, "optB88-vdW": 2.53, "BEEF-vdW": 2.53}, "one_density_is_within_0.05_eV_of_the_lowest_in_every_method": true, "energy_of_each_added_molecule_eV": {"from 2.53 to 3.79 per nm²": {"rev-vdW-DF2": -1.6, "r²SCAN+rVV10": -1.9, "optB88-vdW": -1.8, "BEEF-vdW": -0.8}}, "note": "An added molecule's energy is a small difference between two layers, which magnifies their errors several times."}, "structure_of_one_layer": {"molecules_per_nm²": 3.79, "cell_Å": [[5.089, 0.0, 0.0], [0.0, 5.184, 0.0], [0.0, 0.0, 36.0]], "atoms_Å": ["O 4.04 3.69 1.00 held", "O 1.29 1.03 1.26 held", "Hf 2.81 4.95 1.89 held", "Hf 0.11 2.40 2.10 held", "O 1.55 3.67 2.67 held", "O 3.63 1.30 3.00 held", "O 3.94 3.97 3.57", "O 0.85 1.62 4.02", "Hf 2.48 2.81 4.46", "Hf 4.74 0.22 4.83", "O 1.27 4.22 5.25", "O 3.17 1.30 5.75", "O 3.62 3.83 6.15", "O 0.40 0.92 6.73", "Hf 2.08 4.96 7.08", "Hf 4.30 2.36 7.50", "O 0.89 3.50 7.84", "O 2.77 1.25 8.40", "O 3.21 3.91 8.77", "O -0.03 1.73 9.43", "Hf 1.60 2.89 9.75", "Hf 3.94 0.15 10.04", "O 0.52 4.36 10.44", "O 2.46 1.38 10.95", "S -2.05 -1.13 12.10", "C -0.72 -2.20 12.74", "C -1.12 -3.01 13.97", "C 0.04 -3.85 14.49", "C -0.34 -4.72 15.68", "H 0.15 -1.57 12.96", "H -0.41 -2.89 11.93", "H -1.48 -2.33 14.76", "H -1.97 -3.68 13.74", "H 0.41 -4.50 13.66", "H 0.88 -3.19 14.75", "H -0.65 -4.10 16.54", "H 0.50 -5.35 16.01", "H -1.19 -5.38 15.43", "H 2.34 1.31 11.91"]}, "run_times": ["rev-vdW-DF2 relaxation of a molecule in VASP, with the learned potential PET-MAD-S choosing the steps, 2 runs (15 atoms): 190 to 277 s each on 32 vCPUs (AMD EPYC).", "single points of a molecule in VASP, in rev-vdW-DF2, optB88-vdW, BEEF-vdW (15 atoms): 207 s on 32 vCPUs (Intel Xeon).", "single points of a molecule in VASP, in r²SCAN+rVV10 (15 atoms): 176 s on 32 vCPUs (Intel Xeon).", "search over packings with the learned potential PET-MAD-S and D3, 6 runs (33 to 39 atoms): 91 to 297 s each on 16 vCPUs (AMD EPYC, Intel Xeon).", "rev-vdW-DF2 relaxation in VASP, with the learned potential PET-MAD-S choosing the steps, 5 runs (24 to 39 atoms): 193 to 440 s each on 16 vCPUs (AMD EPYC).", "single points in VASP, in rev-vdW-DF2, optB88-vdW, BEEF-vdW, 2 runs (24 to 39 atoms): 245 to 341 s each on 16 vCPUs (AMD EPYC).", "single points in VASP, in r²SCAN+rVV10, 4 runs (24 to 102 atoms): 291 to 1,542 s each on 32 vCPUs (AMD EPYC).", "single points in VASP, in rev-vdW-DF2, with spin (39 atoms): 300 s on 16 vCPUs (AMD EPYC).", "search over packings with the learned potential PET-MAD-S and D3, 6 runs (90 to 102 atoms): 448 to 637 s each on 32 vCPUs (AMD EPYC, Intel Xeon).", "rev-vdW-DF2 relaxation in VASP, with the learned potential PET-MAD-S choosing the steps, 7 runs (72 to 102 atoms): 644 to 908 s each on 32 vCPUs (AMD EPYC, Intel Xeon).", "single points in VASP, in rev-vdW-DF2, optB88-vdW, BEEF-vdW, 2 runs (72 to 102 atoms): 678 to 1,818 s each on 32 vCPUs (AMD EPYC).", "single points in VASP, in rev-vdW-DF2, with spin (102 atoms): 862 s on 32 vCPUs (AMD EPYC)."]}